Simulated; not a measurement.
{"property": "segregation of a dopant, solute or vacancy to a planar fault", "host": "Nb", "host_structure": "bcc", "fault": "top of the slip by 1/2[1 -1 1] on (1 1 0)", "guest": "Be on a site of Nb", "series": ["Guests on sites of Nb at the top of the slip by 1/2[1 -1 1] on (1 1 0) in bcc Nb"], "definition": "A segregation energy is that of the cell with the guest at a site, less that with it at the reference, 10.6 Å from the fault's middle. A negative one means that the fault binds the guest. The crystal has slipped by 0.50 of the vector, where its energy is highest, so a negative one lowers the barrier to slip.", "method": "r²SCAN, with plane waves and PAW, in a fixed periodic cell of 108 sites, in which the faults lie 21 Å apart and the guest 9.3 Å from its images. The learned potential PET-MAD, which knows no charge, relaxed 15 starts, with the guest or its neighbours pushed off each site. r²SCAN relaxed every atom, from each ideal site, keeping each start's symmetry, with each atomic plane's centre held sideways. The plane waves faded out smoothly about a cutoff of 330 eV, with Gaussian smearing of 0.2 eV, and energies are taken to zero width. It was relaxed on 4×3×1 k-points, and its energy is on 7×6×2 (generalised). The DFT code's search for lower electronic states ran on each final structure, on the coarser mesh, and included magnetic ones. PBEsol and RPBE repeated the main sites as single points on r²SCAN's structures, at 300 and 300 eV. The structures were scaled by 0.991 for PBEsol and 1.008 for RPBE, which brings the pure host to that functional's own volume. There is no spin–orbit coupling, and no vibration or temperature. Neighbours are listed out to 3.49 Å, or to 1.22 times the nearest one's distance if that is more.", "known_errors": "These segregation energies haven't been checked against measurements. Wider or longer cells, or denser k-meshes, moved the energies of ten substitutional solutes in nonmagnetic elemental metals by 0.005 eV (5%) on average, and at most by 0.02. Larger cells weren't tried in compounds. A search with three times the starts and no symmetry changed one of 13 cases drawn at random, none of them an interstitial, by over 0.01 eV. That was Ni in TiN, by 0.06, which can leave its site in several directions. A metal's expansion is an estimate, corrected by the finer mesh's stress and a guessed stiffness, and can differ by 0.05 Å from its relaxed structure's.", "segregation_energy_on_the_site_nearest_the_fault's_middle_eV": {"r2SCAN": -0.171, "PBEsol": -0.135, "RPBE": -0.148}, "agreement": "The methods agree on the sign. They span 0.036, or 24% of their mean size.", "sites": [{"height_ang": -1.25, "segregation_energy_eV": {"r2SCAN": -0.171, "PBEsol": -0.135, "RPBE": -0.148}, "r2SCAN": {"without_the_guest": {"neighbours_ang": "4 Nb at 2.861, 2 Nb at 2.868, 2 Nb at 2.882, 2 Nb at 3.304, 2 Nb at 3.310", "bader_charge_e": -0.02}, "neighbours_ang": "1 Nb at 2.653, 1 Nb at 2.680, 1 Nb at 2.696, 1 Nb at 2.714, 1 Nb at 2.817, 1 Nb at 2.822, 2 Nb at 2.857, 1 Nb at 3.124, 1 Nb at 3.130, 1 Nb at 3.284, 1 Nb at 3.329", "move_off_the_site_ang": 0.22, "bader_charge_e": -0.14, "segregation_on_the_coarser_mesh_eV": -0.183}}, {"height_ang": -3.6, "segregation_energy_eV": {"r2SCAN": 0.063, "PBEsol": 0.077, "RPBE": 0.058}, "r2SCAN": {"without_the_guest": {"neighbours_ang": "2 Nb at 2.846, 4 Nb at 2.861, 2 Nb at 2.868, 2 Nb at 3.291, 2 Nb at 3.304, 2 Nb at 3.310", "bader_charge_e": 0.02}, "neighbours_ang": "1 Nb at 2.794, 2 Nb at 2.806, 2 Nb at 2.817, 1 Nb at 2.827, 2 Nb at 2.833, 1 Nb at 3.246, 2 Nb at 3.253, 2 Nb at 3.278, 1 Nb at 3.283", "move_off_the_site_ang": 0.01, "bader_charge_e": -0.08, "segregation_on_the_coarser_mesh_eV": 0.068}}, {"height_ang": -5.91, "segregation_energy_eV": {"r2SCAN": 0.003}, "r2SCAN": {"without_the_guest": {"neighbours_ang": "2 Nb at 2.846, 6 Nb at 2.862, 2 Nb at 3.291, 4 Nb at 3.305", "bader_charge_e": 0.01}, "neighbours_ang": "1 Nb at 2.791, 1 Nb at 2.797, 4 Nb at 2.806, 1 Nb at 2.811, 1 Nb at 2.817, 1 Nb at 3.256, 1 Nb at 3.261, 2 Nb at 3.275, 1 Nb at 3.279, 1 Nb at 3.293", "move_off_the_site_ang": 0.01, "bader_charge_e": -0.12, "segregation_on_the_coarser_mesh_eV": 0.022}}, {"height_ang": -8.25, "segregation_energy_eV": {"r2SCAN": -0.008}, "r2SCAN": {"without_the_guest": {"neighbours_ang": "8 Nb at 2.862, 6 Nb at 3.305", "bader_charge_e": 0.0}, "neighbours_ang": "2 Nb at 2.801, 1 Nb at 2.807, 4 Nb at 2.813, 1 Nb at 2.817, 1 Nb at 3.264, 1 Nb at 3.269, 1 Nb at 3.274, 3 Nb at 3.280", "move_off_the_site_ang": 0.01, "bader_charge_e": -0.13, "segregation_on_the_coarser_mesh_eV": -0.002}}, {"height_ang": -10.59, "role": "the reference", "stands_at_eV": 0.0, "r2SCAN": {"without_the_guest": {"neighbours_ang": "8 Nb at 2.861, 6 Nb at 3.304", "bader_charge_e": 0.0}, "neighbours_ang": "4 Nb at 2.804, 4 Nb at 2.817, 4 Nb at 3.266, 2 Nb at 3.279", "move_off_the_site_ang": 0.0, "bader_charge_e": -0.13}}], "change_in_the_fault's_energy_for_each_percent_of_those_sites_mJ_per_m2": {"about": "It's an estimate for dilute guests spread at random, with no segregation. One part sums the energies on the 6 atomic planes of Nb nearest the fault, and is uncertain by about 1.0, from the reference alone. The other is from the fault's own stress, as each per cent changes the lattice by −0.132%, taken as alike along all axes.", "r2SCAN": -6.9, "its_parts": {"from_the_sites": -4.4, "from_the_lattice": -2.5}}, "relaxation_volume_at_the_reference_from_the_cell's_pressure_r2SCAN_ang3": -7.2, "clean_fault_r2SCAN": {"energy_mJ_per_m2": 670, "expansion_along_the_normal_ang": 0.15, "volume_for_each_site_ang3": 18.16}, "perfect_crystal_r2SCAN": {"space_group": "Im-3m (229)", "unstrained_cell_to_which_the_indices_refer": {"a_ang": 3.304, "b_ang": 3.304, "c_ang": 3.304, "alpha": 90.0, "beta": 90.0, "gamma": 90.0}, "bulk_modulus_at_fixed_shape_and_sites_GPa": 174}, "structures_r2SCAN": {"about": "The atoms are those nearest the guest, in Å from it, with z along the fault's normal.", "cell_ang": [[7.629, -5.395, 0.0], [1.907, 10.79, 0.0], [-1.431, 0.0, 21.181]], "at_a_height_of_-1.25_ang": ["Be 0.000 0.000 0.000", "Nb 0.850 -2.502 0.232", "Nb -0.828 2.538 0.236", "Nb -0.988 -1.314 -2.137", "Nb 0.997 1.353 -2.131", "Nb -2.812 0.050 0.168", "Nb 2.816 -0.012 0.172", "Nb 1.353 0.057 2.513", "Nb -1.359 -0.004 2.515", "Nb 1.885 -1.334 -2.105", "Nb -1.866 1.370 -2.106", "Nb -1.934 -2.644 0.234", "Nb 1.937 2.697 0.236", "Nb -0.460 -2.767 2.730", "Nb 0.460 2.803 2.739", "Nb 2.375 -2.686 2.649", "Nb 0.009 0.019 -4.463", "Nb -2.375 2.744 2.654", "Nb -0.035 -4.006 -2.097", "Nb 0.030 4.055 -2.101", "Nb -3.845 -1.316 -2.107", "Nb 3.838 1.364 -2.109", "Nb -3.802 2.716 0.201", "Nb -4.231 0.008 2.671", "Nb -3.332 -2.684 2.735", "Nb 3.338 2.725 2.740", "Nb 0.490 -1.320 4.973", "Nb -0.494 1.360 4.976", "Nb 0.935 -2.659 -4.422", "Nb -0.922 2.698 -4.423"], "at_the_reference": ["Be 0.000 0.000 0.000", "Nb 0.939 1.325 -2.284", "Nb -0.939 -1.325 2.284", "Nb 0.942 1.324 2.287", "Nb -0.942 -1.324 -2.287", "Nb -0.932 2.658 0.000", "Nb 2.817 0.000 -0.004", "Nb 0.932 -2.658 0.000", "Nb -2.817 0.000 0.004", "Nb -1.892 1.341 2.299", "Nb 1.892 -1.341 -2.299", "Nb -1.894 1.340 -2.301", "Nb 1.894 -1.340 2.301", "Nb 1.895 2.676 0.000", "Nb -1.895 -2.676 0.000", "Nb 0.001 0.000 -4.653", "Nb -0.001 0.000 4.653", "Nb -0.001 4.044 2.321", "Nb 0.000 4.043 -2.323", "Nb 0.000 -4.043 2.323", "Nb 0.001 -4.044 -2.321", "Nb 3.815 1.346 2.321", "Nb -3.815 -1.346 -2.321", "Nb 3.816 1.347 -2.321", "Nb -3.816 -1.347 2.321", "Nb 3.815 -2.697 0.000"]}, "run_times": ["r²SCAN relaxation of the perfect crystal, in the DFT code (1 atoms): 10 s on 8 vCPUs (AMD EPYC).", "r²SCAN single points of the perfect crystal, in the DFT code (9 atoms): 92 s on 8 vCPUs (AMD EPYC).", "r²SCAN relaxations and single points along a slip, in the DFT code (9 atoms): 544 s on 16 vCPUs (AMD EPYC).", "a search of a guest's sites and forms on the learned potential PET-MAD (108 atoms): 38 s on 16 vCPUs (AMD EPYC).", "r²SCAN runs of the wide cell without a guest, in the DFT code, 2 runs (108 atoms): 199 to 439 s each on 16 vCPUs (AMD EPYC).", "r²SCAN relaxation and single point of a guest at one site, in the DFT code, 5 runs (108 atoms): 1,144 to 1,558 s each on 16 vCPUs (AMD EPYC, AMD EPYC 9755, Intel Xeon).", "PBEsol search for the perfect crystal's volume, in the DFT code (1 atoms): 4 s on 8 vCPUs (AMD EPYC).", "PBEsol single points on r²SCAN's structures, in the DFT code, 3 runs (108 atoms): 547 to 763 s each on 16 vCPUs (AMD EPYC 9755, Intel Xeon).", "RPBE search for the perfect crystal's volume, in the DFT code (1 atoms): 4 s on 8 vCPUs (AMD EPYC).", "RPBE single points on r²SCAN's structures, in the DFT code, 3 runs (108 atoms): 486 to 1,708 s each on 16 vCPUs (AMD EPYC, Intel Xeon, Intel Xeon 6975P-C)."]}